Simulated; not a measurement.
{"material": "Pnma TaVO₅(101) on Fd-3m C(100)", "family": "junctions of semiconductors and insulators", "design": {"substrate": "C", "film": "TaVO5", "fit": 1}, "method": "One abrupt interface between two stoichiometric slabs in vacuum, at 0 K, with the film strained to the substrate. Indices are on the axes of each space group's standard setting. Each crystal was relaxed beforehand in r²SCAN+rVV10 in VASP. The learned potential PET-MAD ranked its faces and endings, and with D3 chose the arrangement, and but for magnetic metals and some other magnets set the film's thinning and inner displacements and each slab's far face, which DFT holds as they are. r²SCAN+rVV10 in our DFT code (PAW, 480 eV, dipole correction) relaxed up to 6 Å on each side of the interface, and the same atoms of each slab alone, for up to three pairs of endings. The values are those of the pair with the highest work of separation less the cost of its two cuts, which is the potential's less what the bare slabs gain in DFT. Band edges are those of the unstrained bulk crystals in HSE06, plus any spin–orbit shift from r²SCAN in VASP, lined up by the atoms' potentials in each slab's middle, and followed to the interface along any field there.", "check_against_measurements": {"summary": "The valence offsets were compared with published measurements on 103 pairs, whatever face was measured, and the conduction offsets on 40, many of them derived from measured gaps. They were 0.91 and 0.93 eV off (root mean square). Half of the valence offsets were within 0.38 eV, but 19 missed by over 1 eV, and the worst by 3.9 eV. Sorted afterwards, those with a face that is said to be made neutral by a partly filled plane, or with a warning of a field, did no better than predicting no change, and those with a gap of over 6 eV were about 1.2 eV off. The work and the dipole are unchecked. About a fifth of the library was added after this comparison: most of its magnets, ordered alloys and semimetals, every crystal of over 24 atoms, and those with Pr, Nd or a noble gas.", "properties": {"valence offset": {"bar": "missed, with a mean error in a change of 0.92 eV, against a bar of 0.35 and 1.76 for predicting no change", "least_change_taken_as_resolved": "0.95 eV"}, "conduction offset": {"bar": "missed, with a mean error in a change of 0.70 eV, against a bar of 0.35 and 1.42 for predicting no change", "least_change_taken_as_resolved": "0.95 eV"}}}, "known_limit": "Our DFT code often warns that a k-mesh, which is shifted off Γ, lacks the crystal's symmetry. For 107 bulk crystals with that warning, the HSE06 gaps were within 0.1 eV of VASP's. Its effect on the slabs is untested.", "warnings": ["Only those faces of TaVO₅ that have small cells were tried, so it may have one of lower energy.", "Nothing tests how far the two crystals would react in time, or whether this interface could be grown. Other faces, endings or oxygen contents can give very different values."], "caution": "Some of these results are doubtful; see the notes after them.", "substrate": {"formula": "C", "space_group": "Fd-3m", "lattice_lengths_A": [3.559, 3.559, 3.559], "face": "(100)", "cells_in_the_ending": 1, "outer_planes_before_relaxing": "C, C at 0.9 Å, C at 1.8 Å, C at 2.7 Å", "hse06_gap_eV": 5.3, "r2scan_rvv10_gap_without_spin_orbit_coupling_eV": 4.34, "spin_orbit_coupling_included": false, "bare_ionisation_energy_eV": 6.46, "bare_electron_affinity_eV": 1.16}, "film": {"formula": "TaVO5", "space_group": "Pnma", "lattice_lengths_A": [11.886, 5.54, 6.951], "face": "(101)", "cells_in_the_ending": 1, "outer_planes_before_relaxing": "O, O₂ at 0.4 Å, V at 1.4 Å, V at 1.7 Å", "on_the_relaxed_bare_face": "each element's outermost atom lies at a depth of 0.0 Å for O, 1.5 Å for V and 2.5 Å for Ta", "note": "The lattice lengths are the unstrained crystal's, and the bare levels the strained film's.", "hse06_gap_eV": 3.5, "r2scan_rvv10_gap_without_spin_orbit_coupling_eV": 2.52, "spin_orbit_coupling_included": true, "bare_ionisation_energy_eV": 9.02, "bare_electron_affinity_eV": 5.52}, "fit": "1 cell of TaVO₅(101) on 12 of C(100), with [010] along [01-3], in 76.0 Å² and 300 atoms; the film is strained by +4.4% and −4.5% in the plane and +0.1% along its normal", "values": {"valence_offset_eV": -1.91, "conduction_offset_eV": -3.72, "work_of_separation_J_per_m2": 0.81, "shortest_distance_across_A": 1.38, "interface_dipole_eV": 0.64, "alignment": "staggered (type II), with the lower conduction edge in TaVO₅ and the higher valence edge in C"}, "standard_errors": {}, "definitions": {"valence_offset_eV": "The film's valence edge less the substrate's.", "conduction_offset_eV": "The film's conduction edge less the substrate's.", "work_of_separation_J_per_m2": "The energy to part the interface into two relaxed slabs, with the film still strained.", "shortest_distance_across_A": "The shortest distance between an atom of the substrate and one of the film.", "interface_dipole_eV": "How far joining raises the film's levels against the substrate's, from where a common vacuum level puts them."}, "search": ["the learned potential PET-MAD, with D3's dispersion, relaxed 32 placings, and has a work of separation of 0.70 J/m² for this one", "C ends, before relaxing and in one cell of its face, in C, C at 0.9 Å, C at 1.8 Å, C at 2.7 Å", "TaVO₅ ends, before relaxing and in one cell of its face, in O, O₂ at 0.4 Å, V at 1.4 Å, V at 1.7 Å", "the far face of C, away from the interface, is capped with hydrogen, which the count of atoms includes"], "other_endings": [], "bonding": "shortest distance across 1.38 Å (O–C, the film's atom first); contacts within 1.17 times their covalent radii and 0.7 Å of both atoms' shortest: O–C 3.9 per nm² at 1.38–1.41 Å, V–C 2.6 per nm² at 2.04–2.08 Å, Ta–C 1.3 per nm² at 2.38 Å", "structure": {"cell_A": [[2.516, 5.033, 0.0], [-12.582, 5.033, 0.0], [0.0, 0.0, 48.0]], "symbols": "C C C C C C C C C C C C C C C C H H C C C C C C C C C C C C C C C C H H C C C C C C C C C C C C C C C C H H C C C C C C C C C C C C C C C C H H C C C C C C C C C C C C C C C C H H C C C C C C C C C C C C C C C C H H C C C C C C C C C C C C C C C C H H C C C C C C C C C C C C C C C C H H C C C C C C C C C C C C C C C C H H C C C C C C C C C C C C C C C C H H C C C C C C C C C C C C C C C C H H C C C C C C C C C C C C C C C C H H O O O V V O O O O Ta O Ta O O O O Ta O Ta O O O O V V O O O O O O V V O O O O Ta O Ta O O O O Ta O Ta O O O O V V O O O O O O V V O O O O Ta O Ta O O O O Ta O Ta O O O O V V O O O", "substrate_atoms": 216, "positions_from_the_learned_potential_A": [[-9.92, 6.29, 8.25], [-10.07, 5.03, 9.08], [-8.81, 5.03, 9.98], [-8.81, 6.29, 10.86], [-10.07, 6.29, 11.75], [-10.07, 5.03, 12.64], [-8.81, 5.03, 13.53], [-8.81, 6.29, 14.42], [-10.07, 6.29, 15.31], [-10.07, 5.03, 16.2], [-8.81, 5.03, 17.09], [-8.81, 6.29, 17.98], [-10.06, 6.26, 18.9], [-10.06, 5.03, 19.87], [-8.71, 5.0, 20.71], [-8.23, 6.29, 21.35], [-10.31, 6.29, 7.23], [-8.91, 6.29, 7.99], [-9.92, 8.81, 8.25], [-10.07, 7.55, 9.08], [-8.81, 7.55, 9.98], [-8.81, 8.81, 10.86], [-10.07, 8.81, 11.75], [-10.07, 7.55, 12.64], [-8.81, 7.55, 13.53], [-8.81, 8.81, 14.42], [-10.07, 8.81, 15.31], [-10.07, 7.55, 16.2], [-8.81, 7.55, 17.09], [-8.81, 8.81, 17.98], [-10.06, 8.79, 18.87], [-10.06, 7.48, 19.78], [-8.8, 7.57, 20.73], [-9.26, 8.82, 21.62], [-10.31, 8.81, 7.23], [-8.91, 8.8, 7.99], [-7.4, 6.29, 8.25], [-7.55, 5.03, 9.08], [-6.29, 5.03, 9.98], [-6.29, 6.29, 10.86], [-7.55, 6.29, 11.75], [-7.55, 5.03, 12.64], [-6.29, 5.03, 13.53], [-6.29, 6.29, 14.42], [-7.55, 6.29, 15.31], [-7.55, 5.03, 16.2], [-6.29, 5.03, 17.09], [-6.29, 6.29, 17.97], [-7.55, 6.3, 18.85], [-7.55, 5.0, 19.66], [-6.36, 5.0, 20.68], [-6.84, 6.28, 21.33], [-7.8, 6.29, 7.23], [-6.39, 6.29, 7.99], [-7.4, 8.81, 8.25], [-7.55, 7.55, 9.08], [-6.29, 7.55, 9.98], [-8.81, 3.77, 10.86], [-7.55, 8.81, 11.75], [-7.55, 7.55, 12.64], [-6.29, 7.55, 13.53], [-8.81, 3.77, 14.42], [-7.55, 8.81, 15.31], [-7.55, 7.55, 16.2], [-6.29, 7.55, 17.09], [-8.82, 3.78, 17.97], [-7.56, 8.84, 18.89], [-7.55, 7.65, 19.76], [-6.28, 7.54, 20.66], [-8.25, 3.71, 21.41], [-7.8, 8.81, 7.23], [-8.91, 3.77, 7.99], [-4.88, 3.78, 8.25], [-5.04, 2.52, 9.08], [-3.78, 2.52, 9.98], [-3.77, 3.77, 10.86], [-5.03, 3.77, 11.75], [-5.03, 2.52, 12.64], [-3.77, 2.52, 13.53], [-3.77, 3.77, 14.42], [-5.03, 3.77, 15.31], [-5.03, 2.52, 16.2], [-3.77, 2.52, 17.09], [-3.77, 3.78, 17.97], [-5.02, 3.79, 18.87], [-5.03, 2.58, 19.72], [-3.75, 2.49, 20.67], [-3.21, 3.76, 21.33], [-5.28, 3.78, 7.23], [-3.88, 3.77, 7.99], [-4.88, 6.29, 8.25], [-5.04, 5.03, 9.08], [-3.78, 5.03, 9.98], [-3.77, 6.29, 10.86], [-5.03, 6.29, 11.75], [-5.03, 5.03, 12.64], [-3.77, 5.03, 13.53], [-3.77, 6.29, 14.42], [-5.03, 6.29, 15.31], [-5.03, 5.03, 16.2], [-3.77, 5.03, 17.09], [-3.78, 6.29, 17.96], [-5.04, 6.25, 18.86], [-5.03, 5.02, 19.84], [-3.69, 5.03, 20.66], [-3.39, 6.32, 21.49], [-5.28, 6.29, 7.23], [-3.88, 6.29, 7.99], [-7.4, 3.78, 8.25], [-5.04, 7.55, 9.08], [-3.78, 7.55, 9.98], [-6.29, 3.77, 10.86], [-7.55, 3.77, 11.75], [-5.03, 7.55, 12.64], [-6.29, 2.52, 13.53], [-6.29, 3.77, 14.42], [-7.55, 3.77, 15.31], [-5.03, 7.55, 16.2], [-6.29, 2.52, 17.09], [-6.29, 3.77, 17.97], [-7.55, 3.74, 18.84], [-5.03, 7.44, 19.72], [-3.76, 7.53, 20.6], [-6.76, 3.7, 21.36], [-7.8, 3.78, 7.23], [-6.39, 3.77, 7.99], [-2.37, 3.78, 8.25], [-2.52, 2.52, 9.08], [-1.26, 2.52, 9.98], [-1.26, 3.77, 10.86], [-2.52, 3.77, 11.75], [-2.52, 2.52, 12.64], [-1.26, 2.52, 13.53], [-1.26, 3.77, 14.42], [-2.52, 3.77, 15.31], [-2.52, 2.52, 16.2], [-1.26, 2.52, 17.09], [-1.25, 3.78, 17.97], [-2.51, 3.76, 18.84], [-2.5, 2.42, 19.72], [-1.25, 2.53, 20.63], [-1.82, 3.77, 21.32], [-2.76, 3.78, 7.23], [-1.36, 3.77, 7.99], [-2.37, 6.29, 8.25], [-2.52, 5.03, 9.08], [-1.26, 5.03, 9.98], [-1.26, 6.29, 10.86], [-2.52, 6.29, 11.75], [-2.52, 5.03, 12.64], [-1.26, 5.03, 13.53], [-1.26, 6.29, 14.42], [-2.52, 6.29, 15.31], [-2.52, 5.03, 16.2], [-1.26, 5.03, 17.09], [-1.26, 6.29, 17.96], [-2.51, 6.31, 18.83], [-2.53, 5.07, 19.65], [-1.32, 5.07, 20.7], [-1.74, 6.32, 21.38], [-2.76, 6.29, 7.23], [-1.36, 6.29, 7.99], [0.15, 1.26, 8.25], [2.51, 5.03, 9.08], [-11.33, 5.03, 9.98], [-11.32, 6.29, 10.86], [-0.0, 1.26, 11.75], [0.0, 0.0, 12.64], [-11.32, 5.03, 13.53], [-11.32, 6.29, 14.42], [0.0, 1.26, 15.31], [0.0, 0.0, 16.2], [-11.32, 5.03, 17.09], [-11.32, 6.29, 17.98], [0.01, 1.27, 18.85], [-12.58, 5.03, 19.69], [-11.41, 5.04, 20.72], [-11.77, 6.31, 21.43], [-0.25, 1.26, 7.23], [-11.43, 6.29, 7.99], [0.15, 3.78, 8.25], [-0.01, 2.52, 9.08], [1.26, 2.52, 9.98], [1.26, 3.77, 10.86], [-0.0, 3.77, 11.75], [0.0, 2.52, 12.64], [-11.32, 7.55, 13.53], [1.26, 3.77, 14.42], [0.0, 3.77, 15.31], [0.0, 2.52, 16.2], [-11.32, 7.55, 17.09], [1.26, 3.78, 17.98], [-0.0, 3.8, 18.87], [0.0, 2.6, 19.74], [-11.31, 7.54, 20.67], [1.66, 3.78, 21.47], [-0.25, 3.78, 7.23], [1.15, 3.77, 7.99], [-2.37, 1.26, 8.25], [-0.01, 5.03, 9.08], [1.26, 5.03, 9.98], [-1.26, 1.26, 10.86], [-2.52, 1.26, 11.75], [0.0, 5.03, 12.64], [1.26, 5.03, 13.53], [-1.26, 1.26, 14.42], [-2.52, 1.26, 15.31], [0.0, 5.03, 16.2], [1.26, 5.03, 17.09], [-1.26, 1.25, 17.97], [-2.52, 1.22, 18.86], [0.01, 5.04, 19.83], [1.35, 5.04, 20.64], [-0.8, 1.3, 21.44], [-2.76, 1.26, 7.23], [-1.36, 1.26, 7.99], [-7.67, 5.42, 40.77], [-0.07, 3.59, 40.72], [-0.39, 5.41, 38.9], [-0.64, 3.85, 39.25], [-7.29, 5.46, 39.25], [-2.57, 3.67, 39.34], [-5.52, 4.88, 39.13], [-8.47, 4.48, 38.41], [-7.28, 7.16, 38.77], [-3.95, 4.27, 38.32], [0.39, 2.82, 38.06], [-7.64, 8.7, 37.64], [-4.51, 2.92, 37.2], [-10.84, 5.42, 37.55], [-9.35, 7.89, 37.29], [-3.16, 5.51, 37.22], [-11.09, 7.18, 36.76], [-6.89, 8.49, 35.96], [-2.36, 6.63, 35.83], [-0.27, 1.45, 35.83], [1.25, 3.91, 35.75], [-0.63, 5.94, 35.83], [-4.28, 7.39, 35.75], [1.02, 5.47, 35.28], [-5.6, 7.96, 34.88], [-10.39, 6.68, 34.81], [-4.35, 2.93, 34.42], [-3.04, 5.41, 34.43], [-7.54, 4.2, 33.97], [-6.35, 6.76, 33.97], [0.96, 5.43, 33.58], [-3.77, 4.2, 33.48], [-10.33, 6.68, 33.1], [-5.14, 4.72, 32.6], [-8.78, 6.17, 32.58], [-11.62, 5.76, 32.51], [-10.36, 8.27, 32.52], [-6.96, 5.48, 32.48], [-2.61, 3.76, 32.28], [1.65, 4.99, 31.78], [-7.56, 4.21, 31.19], [-1.27, 1.69, 31.19], [-0.0, 4.21, 31.2], [-6.29, 6.72, 31.19], [-1.66, 3.44, 30.61], [-9.98, 9.7, 30.1], [-5.63, 7.97, 29.91], [-3.49, 2.67, 29.87], [-2.22, 5.18, 29.86], [-3.81, 7.28, 29.81], [-7.45, 8.72, 29.79], [-2.26, 6.77, 29.28], [-8.82, 9.25, 28.91], [-0.96, 2.99, 28.81], [-7.55, 4.21, 28.42], [-6.24, 6.69, 28.42], [-10.75, 5.49, 27.96], [-9.55, 8.04, 27.96], [-4.77, 1.95, 27.56], [-6.96, 5.47, 27.52], [-0.89, 3.1, 27.11], [-8.27, 6.04, 26.65], [0.68, 2.57, 26.49], [-2.21, 2.21, 26.41], [-1.04, 4.72, 26.84], [-10.16, 6.75, 26.5], [-5.63, 4.8, 26.55], [-1.51, 6.58, 25.83], [-10.53, 5.49, 25.13], [-4.32, 3.09, 24.82], [-3.17, 5.64, 25.35], [-9.31, 7.8, 25.02], [-4.87, 5.05, 24.89], [-0.72, 5.41, 24.45], [-8.61, 9.14, 23.97], [-6.65, 4.19, 24.01], [-5.57, 6.72, 24.48], [-6.92, 8.61, 23.6], [2.16, 5.08, 24.67], [-7.61, 3.05, 23.28], [0.79, 5.12, 23.74], [-1.48, 1.39, 22.65], [0.89, 3.75, 22.65], [-4.06, 6.45, 22.68]], "relaxed_positions_A": [[-9.92, 6.29, 8.25], [-10.07, 5.03, 9.08], [-8.81, 5.03, 9.98], [-8.81, 6.29, 10.86], [-10.07, 6.29, 11.75], [-10.07, 5.03, 12.64], [-8.81, 5.03, 13.53], [-8.81, 6.29, 14.42], [-10.07, 6.29, 15.31], [-10.07, 5.03, 16.2], [-8.81, 5.03, 17.09], [-8.81, 6.29, 17.98], [-10.06, 6.27, 18.91], [-10.07, 5.04, 19.87], [-8.71, 5.02, 20.7], [-8.24, 6.3, 21.36], [-10.31, 6.29, 7.23], [-8.91, 6.29, 7.99], [-9.92, 8.81, 8.25], [-10.07, 7.55, 9.08], [-8.81, 7.55, 9.98], [-8.81, 8.81, 10.86], [-10.07, 8.81, 11.75], [-10.07, 7.55, 12.64], [-8.81, 7.55, 13.53], [-8.81, 8.81, 14.42], [-10.07, 8.81, 15.31], [-10.07, 7.55, 16.2], [-8.81, 7.55, 17.09], [-8.81, 8.81, 17.98], [-10.06, 8.79, 18.86], [-10.05, 7.49, 19.79], [-8.8, 7.58, 20.74], [-9.25, 8.84, 21.61], [-10.31, 8.81, 7.23], [-8.91, 8.8, 7.99], [-7.4, 6.29, 8.25], [-7.55, 5.03, 9.08], [-6.29, 5.03, 9.98], [-6.29, 6.29, 10.86], [-7.55, 6.29, 11.75], [-7.55, 5.03, 12.64], [-6.29, 5.03, 13.53], [-6.29, 6.29, 14.42], [-7.55, 6.29, 15.31], [-7.55, 5.03, 16.2], [-6.29, 5.03, 17.09], [-6.3, 6.28, 17.97], [-7.55, 6.31, 18.85], [-7.55, 5.01, 19.66], [-6.38, 5.01, 20.69], [-6.85, 6.29, 21.36], [-7.8, 6.29, 7.23], [-6.39, 6.29, 7.99], [-7.4, 8.81, 8.25], [-7.55, 7.55, 9.08], [-6.29, 7.55, 9.98], [-8.81, 3.77, 10.86], [-7.55, 8.81, 11.75], [-7.55, 7.55, 12.64], [-6.29, 7.55, 13.53], [-8.81, 3.77, 14.42], [-7.55, 8.81, 15.31], [-7.55, 7.55, 16.2], [-6.29, 7.55, 17.09], [-8.81, 3.78, 17.97], [-7.55, 8.85, 18.88], [-7.55, 7.66, 19.76], [-6.28, 7.54, 20.67], [-8.26, 3.73, 21.41], [-7.8, 8.81, 7.23], [-8.91, 3.77, 7.99], [-4.88, 3.78, 8.25], [-5.04, 2.52, 9.08], [-3.78, 2.52, 9.98], [-3.77, 3.77, 10.86], [-5.03, 3.77, 11.75], [-5.03, 2.52, 12.64], [-3.77, 2.52, 13.53], [-3.77, 3.77, 14.42], [-5.03, 3.77, 15.31], [-5.03, 2.52, 16.2], [-3.77, 2.52, 17.09], [-3.78, 3.78, 17.97], [-5.03, 3.8, 18.89], [-5.05, 2.57, 19.75], [-3.76, 2.5, 20.69], [-3.21, 3.77, 21.36], [-5.28, 3.78, 7.23], [-3.88, 3.77, 7.99], [-4.88, 6.29, 8.25], [-5.04, 5.03, 9.08], [-3.78, 5.03, 9.98], [-3.77, 6.29, 10.86], [-5.03, 6.29, 11.75], [-5.03, 5.03, 12.64], [-3.77, 5.03, 13.53], [-3.77, 6.29, 14.42], [-5.03, 6.29, 15.31], [-5.03, 5.03, 16.2], [-3.77, 5.03, 17.09], [-3.78, 6.29, 17.97], [-5.04, 6.25, 18.87], [-5.05, 5.02, 19.86], [-3.72, 5.04, 20.69], [-3.44, 6.31, 21.51], [-5.28, 6.29, 7.23], [-3.88, 6.29, 7.99], [-7.4, 3.78, 8.25], [-5.04, 7.55, 9.08], [-3.78, 7.55, 9.98], [-6.29, 3.77, 10.86], [-7.55, 3.77, 11.75], [-5.03, 7.55, 12.64], [-6.29, 2.52, 13.53], [-6.29, 3.77, 14.42], [-7.55, 3.77, 15.31], [-5.03, 7.55, 16.2], [-6.29, 2.52, 17.09], [-6.29, 3.77, 17.97], [-7.56, 3.74, 18.84], [-5.04, 7.44, 19.73], [-3.79, 7.52, 20.62], [-6.75, 3.7, 21.4], [-7.8, 3.78, 7.23], [-6.39, 3.77, 7.99], [-2.37, 3.78, 8.25], [-2.52, 2.52, 9.08], [-1.26, 2.52, 9.98], [-1.26, 3.77, 10.86], [-2.52, 3.77, 11.75], [-2.52, 2.52, 12.64], [-1.26, 2.52, 13.53], [-1.26, 3.77, 14.42], [-2.52, 3.77, 15.31], [-2.52, 2.52, 16.2], [-1.26, 2.52, 17.09], [-1.26, 3.78, 17.98], [-2.52, 3.76, 18.85], [-2.51, 2.42, 19.73], [-1.25, 2.53, 20.63], [-1.82, 3.77, 21.32], [-2.76, 3.78, 7.23], [-1.36, 3.77, 7.99], [-2.37, 6.29, 8.25], [-2.52, 5.03, 9.08], [-1.26, 5.03, 9.98], [-1.26, 6.29, 10.86], [-2.52, 6.29, 11.75], [-2.52, 5.03, 12.64], [-1.26, 5.03, 13.53], [-1.26, 6.29, 14.42], [-2.52, 6.29, 15.31], [-2.52, 5.03, 16.2], [-1.26, 5.03, 17.09], [-1.26, 6.29, 17.96], [-2.52, 6.32, 18.84], [-2.55, 5.07, 19.67], [-1.32, 5.06, 20.72], [-1.75, 6.31, 21.38], [-2.76, 6.29, 7.23], [-1.36, 6.29, 7.99], [0.15, 1.26, 8.25], [2.51, 5.03, 9.08], [-11.33, 5.03, 9.98], [-11.32, 6.29, 10.86], [-0.0, 1.26, 11.75], [0.0, 0.0, 12.64], [-11.32, 5.03, 13.53], [-11.32, 6.29, 14.42], [0.0, 1.26, 15.31], [0.0, 0.0, 16.2], [-11.32, 5.03, 17.09], [-11.32, 6.29, 17.98], [0.01, 1.28, 18.85], [-12.57, 5.03, 19.69], [-11.42, 5.05, 20.71], [-11.77, 6.32, 21.47], [-0.25, 1.26, 7.23], [-11.43, 6.29, 7.99], [0.15, 3.78, 8.25], [-0.01, 2.52, 9.08], [1.26, 2.52, 9.98], [1.26, 3.77, 10.86], [-0.0, 3.77, 11.75], [0.0, 2.52, 12.64], [-11.32, 7.55, 13.53], [1.26, 3.77, 14.42], [0.0, 3.77, 15.31], [0.0, 2.52, 16.2], [-11.32, 7.55, 17.09], [1.26, 3.78, 17.98], [0.01, 3.8, 18.88], [0.01, 2.6, 19.75], [-11.31, 7.56, 20.68], [1.66, 3.79, 21.48], [-0.25, 3.78, 7.23], [1.15, 3.77, 7.99], [-2.37, 1.26, 8.25], [-0.01, 5.03, 9.08], [1.26, 5.03, 9.98], [-1.26, 1.26, 10.86], [-2.52, 1.26, 11.75], [0.0, 5.03, 12.64], [1.26, 5.03, 13.53], [-1.26, 1.26, 14.42], [-2.52, 1.26, 15.31], [0.0, 5.03, 16.2], [1.26, 5.03, 17.09], [-1.25, 1.25, 17.97], [-2.52, 1.23, 18.86], [0.0, 5.04, 19.84], [1.35, 5.04, 20.64], [-0.8, 1.3, 21.44], [-2.76, 1.26, 7.23], [-1.36, 1.26, 7.99], [-7.61, 5.6, 40.62], [-0.01, 3.77, 40.57], [-0.33, 5.59, 38.75], [-0.58, 4.03, 39.1], [-7.23, 5.64, 39.1], [-2.51, 3.85, 39.19], [-5.46, 5.06, 38.98], [-8.42, 4.66, 38.26], [-7.22, 7.34, 38.62], [-3.89, 4.45, 38.17], [0.45, 3.0, 37.91], [-7.58, 8.88, 37.49], [-4.45, 3.1, 37.05], [-10.78, 5.6, 37.4], [-9.29, 8.07, 37.14], [-3.1, 5.69, 37.07], [-11.03, 7.36, 36.61], [-6.83, 8.67, 35.81], [-2.3, 6.81, 35.68], [-0.22, 1.63, 35.68], [1.31, 4.09, 35.6], [-0.57, 6.12, 35.68], [-4.22, 7.57, 35.6], [1.08, 5.65, 35.13], [-5.54, 8.14, 34.73], [-10.33, 6.86, 34.66], [-4.29, 3.11, 34.27], [-2.98, 5.59, 34.28], [-7.48, 4.38, 33.82], [-6.29, 6.94, 33.82], [1.02, 5.61, 33.43], [-3.71, 4.38, 33.33], [-10.27, 6.86, 32.95], [-5.08, 4.9, 32.45], [-8.72, 6.35, 32.43], [-11.56, 5.94, 32.36], [-10.3, 8.45, 32.37], [-6.9, 5.66, 32.33], [-2.55, 3.94, 32.13], [1.71, 5.16, 31.63], [-7.5, 4.39, 31.04], [-1.21, 1.87, 31.04], [0.06, 4.39, 31.05], [-6.23, 6.9, 31.04], [-1.6, 3.62, 30.46], [-9.92, 9.88, 29.95], [-5.57, 8.14, 29.76], [-3.43, 2.85, 29.72], [-2.16, 5.36, 29.71], [-3.75, 7.46, 29.66], [-7.4, 8.9, 29.64], [-2.2, 6.95, 29.13], [-8.76, 9.43, 28.76], [-0.9, 3.17, 28.66], [-7.49, 4.39, 28.27], [-6.18, 6.87, 28.27], [-10.69, 5.67, 27.81], [-9.5, 8.22, 27.81], [-4.73, 2.16, 27.43], [-6.89, 5.65, 27.35], [-0.85, 3.31, 26.96], [-8.24, 6.19, 26.5], [0.73, 2.78, 26.36], [-2.18, 2.43, 26.23], [-0.97, 4.93, 26.72], [-10.1, 6.95, 26.31], [-5.61, 5.02, 26.34], [-1.5, 6.82, 25.66], [-10.55, 5.8, 24.93], [-4.34, 3.3, 24.65], [-3.14, 5.83, 25.28], [-9.22, 8.01, 24.93], [-4.83, 5.36, 24.64], [-0.76, 5.58, 24.33], [-8.58, 9.35, 23.83], [-6.64, 4.58, 23.87], [-5.49, 7.09, 24.61], [-6.88, 8.88, 23.55], [2.13, 5.18, 24.7], [-7.55, 3.31, 23.28], [0.79, 5.16, 23.77], [-1.47, 1.41, 22.65], [0.92, 3.8, 22.68], [-4.11, 6.42, 22.72]], "largest_force_eV_per_A": 0.17}, "notes_on_the_results": {"warnings": ["Alone, the slab of C has states deep in its gap, as a face that isn't fully reconstructed does. Its bare levels, the dipole and the work may therefore be far from a real surface's, and so may the line-up where the crystals hardly bond.", "The slab of TaVO₅ carries a field, by which its levels are put 0.12 eV higher at the interface than in its middle. The values are less sure for that.", "Alone, the slab of TaVO₅ has states deep in its gap, as a face that isn't fully reconstructed does. Its bare levels, the dipole and the work may therefore be far from a real surface's, and so may the line-up where the crystals hardly bond.", "The joined cell has next to no gap in r²SCAN, so the offsets depend on how the states there are filled.", "The joined cell has rearranged, moving an atom of O in TaVO₅ by 2.5 Å, and another search could end elsewhere.", "Alone, the slab of TaVO₅ has rearranged, moving an atom of O by 2.9 Å. Its bare levels are that slab's, and the work is measured against it."]}, "run_times": ["structure search with the learned potential PET-MAD and D3 (300 atoms): 1,306 s on 16 vCPUs (AMD EPYC).", "r²SCAN+rVV10 potentials and edges of a bulk crystal in our DFT code, 2 runs (2 to 28 atoms): 7 to 12 s each on 16 vCPUs (AMD EPYC, Intel Xeon).", "HSE06 band edges of a bulk crystal in our DFT code (2 atoms): 4 s on 16 vCPUs (AMD EPYC).", "HSE06 band edges of a bulk crystal in our DFT code (28 atoms): 8 s on 60 vCPUs (AMD EPYC).", "r²SCAN+rVV10 relaxation of a slab in our DFT code, 4 runs (84 to 300 atoms): 133 to 3,232 s each on 16 vCPUs (AMD EPYC).", "r²SCAN+rVV10 single point of a slab in our DFT code, 3 runs (84 to 300 atoms): 42 to 215 s each on 16 vCPUs (AMD EPYC)."]}